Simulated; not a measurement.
{"formula": "LaRhPdP2", "space_group": "P4/nmm", "property": "orbital make-up of the electronic states", "method": {"name": "r²SCAN, with Löwdin's projections of the states", "program": "our DFT code", "known_error": "In our tests on 61 crystals, our DFT code and VASP agreed within 0.05 eV on a centre and 1 point on a share nine times in ten, but another choice of orbitals often changes a share by 10 to 60% of itself, and typically moves a centre by 0.1 eV, or by 0.3 for an early metal's d and 0.7 for a metal's p."}, "notes": ["Our DFT code projects the states on free atoms' orbitals, made orthogonal by Löwdin's method, and our own script averages over energy, so counts and shares are approximate.", "A shell's centre is the mean energy of the middle 80% of its filled states, over all its element's atoms, and its marks are the means around their 10% and 90% points. Its count includes its share of the bonds, so a formally empty shell has one too.", "Energies are from the Fermi level, and states are counted down to −12 eV, or −17 for La 5d and P 3p. A shell may have gaps between its marks, so its centre is a mean and needn't be a level. Weight in a distant band can pull a mark far out, and the centre too.", "Densities of states are of both spins, and are converged to about 5%, except beside narrow peaks and in dips. Those at the Fermi level are averaged over about 0.1 eV, so beside a steep edge they take in its tail.", "The rest of the states lies in shells that aren't named, such as most elements' outer s, or in no orbital, as between the atoms. Most metals' empty p shells aren't projected on, so their neighbours' counts and shares take in part of that weight.", "The d shell of La is wide enough to take in part of the neighbours' states, so its weight in the filled states and at the Fermi level can be too high.", "The f shell of La is empty in the free atom, so its count is mixed in from other states, and its weight in the filled states and at the Fermi level depends much on the projection."], "values": {"filled_shells": {"La 5d": {"electrons_per_atom": 2.2, "centre_eV": -3.05, "lower_mark_eV": null, "upper_mark_eV": -0.5}, "La 4f": {"electrons_per_atom": 0.2, "centre_eV": -2.09, "lower_mark_eV": -6.0, "upper_mark_eV": -0.3}, "Rh 4d": {"electrons_per_atom": 8.2, "centre_eV": -3.49, "lower_mark_eV": -6.1, "upper_mark_eV": -1.4}, "Pd 4d": {"electrons_per_atom": 9.2, "centre_eV": -3.29, "lower_mark_eV": -5.1, "upper_mark_eV": -1.3}, "P 3p": {"electrons_per_atom": 3.6, "centre_eV": -4.08, "lower_mark_eV": -6.4, "upper_mark_eV": -0.9}}, "states_at_the_fermi_level_per_eV_per_atom": 0.36, "mean_states_per_eV_per_atom_in_ranges_from_the_fermi_level": {"−1.5 to 0 eV": 0.6, "−0.3 to 0 eV": 0.39, "0 to 0.3 eV": 0.34, "0 to 1.5 eV": 0.3}, "shares_at_the_fermi_level_percent": {"P 3p": 32, "Pd 4d": 19, "La 5d": 18, "Rh 4d": 16, "La 4f": 5, "the rest": 10}, "states_at_the_fermi_level_per_eV_per_atom_of_its_element": {"La 5d": 0.32, "La 4f": 0.084, "Rh 4d": 0.29, "Pd 4d": 0.35, "P 3p": 0.29}}, "structure": {"origin_choice": 2, "cell": {"a": 4.27, "c": 9.58}, "sites": [["La", "2c", 0.25, 0.25, 0.2555], ["Rh", "2c", 0.25, 0.25, 0.6054], ["Pd", "2a", 0.75, 0.25, 0], ["P", "2b", 0.75, 0.25, 0.5], ["P", "2c", 0.25, 0.25, 0.8563]], "relaxed_in": "r²SCAN", "starting_structure": "a guess, made by putting other elements into another crystal's structure, and relaxing or resizing it with learned potentials"}, "ground_state": {"method": "r²SCAN", "program": "our DFT code", "energy_above_hull_meV_per_atom": 0, "magnetic_order": "none"}, "notes_on_the_results": {"notes": ["Part of La 5d lies far down, among the s bands, which pull its lower mark down to −9.3 eV, so that isn't given as a value.", "Within 1.5 eV of the Fermi level the density of states, per eV and atom and averaged over about 0.1 eV, is highest (0.76) at the lower end of that range. Within 1.5 eV of the Fermi level it is lowest (0.23) at +1.10 eV."]}, "run_times": {"this_property": ["Our DFT code, r²SCAN single point with density of states (10 atoms, 256 k-points, 1,575-point k-mesh for the density of states): 14 s on 16 vCPUs (AMD EPYC)."]}}